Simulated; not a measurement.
{"material": "P6₃/mmc Nb₄AlC₃(0001) on Pnnm PtO₂(110)", "family": "metals on semiconductors and insulators", "design": {"substrate": "PtO2", "film": "Nb4AlC3", "fit": 1}, "method": "One abrupt interface between two stoichiometric slabs in vacuum, at 0 K, with the film strained to the substrate. Indices are on the axes of each space group's standard setting. Each crystal was relaxed beforehand in r²SCAN+rVV10 in VASP. The learned potential PET-MAD ranked its faces and endings, and with D3 chose the arrangement, and but for magnetic metals and some other magnets set the film's thinning and inner displacements and each slab's far face, which DFT holds as they are. r²SCAN+rVV10 in our DFT code (PAW, 480 eV, dipole correction) relaxed up to 6 Å on each side of the interface, and the same atoms of each slab alone, for up to three pairs of endings. The values are those of the pair with the highest work of separation less the cost of its two cuts, which is the potential's less what the bare slabs gain in DFT. Band edges are those of the unstrained bulk crystals in HSE06, plus any spin–orbit shift from r²SCAN in VASP, lined up by the atoms' potentials in each slab's middle, and followed to the interface along any field there.", "check_against_measurements": {"summary": "The barriers were compared with published measurements on 249 pairs, whatever face was measured and with a pair's two barriers related by its measured gap, and were 0.45 eV off for electrons and 0.53 for holes (root mean square), with the largest misses on wide gaps. Their differences between two substrates under one metal beat predicting none, though for electrons only narrowly without the gaps of over 5 eV, but those between two metals on one substrate didn't: they were 0.44 eV off against 0.38, though 70% of those measured at 0.2 eV or more had the right sign. The works were compared with those of 62 pairs, mostly from liquid drops on ceramics or glass and then raised by 28% (the median by which the solid metals' calculated surface energies exceed their liquids' measured surface tensions), and were 0.76 J/m² too high on average, most of all on nitrides, SiC and diamond, and their differences were worse than predicting none (1.04 against 0.54 J/m²). The dipole is unchecked. Where two metals' barriers were calculated to differ by 0.65 eV or more, the measured difference was typically a third of that, so a ranking of metals is the calculation's, and may not hold in real contacts. The 25 electron barriers that were calculated at 0.6 eV or less, with 1.5 eV or more for holes, were 0.5 eV too low on average. About a fifth of the library was added after this comparison: most of its magnets, ordered alloys and semimetals, every crystal of over 24 atoms, and those with Pr, Nd or a noble gas. Eleven electron barriers with those metals, seven of them Cr's, were then 0.77 eV off, or 0.43 without Cr on BN, which was 2.2 eV too low. Three more were stopped unfinished.", "properties": {"electron barrier": {"bar": "missed, with an error in a change of substrate of 0.63 eV, against a bar of 0.40 and 1.31 for predicting no change", "least_change_taken_as_resolved": "0.65 eV"}, "hole barrier": {"bar": "missed, with an error in a change of substrate of 0.80 eV, against a bar of 0.40 and 1.71 for predicting no change", "least_change_taken_as_resolved": "0.8 eV"}}, "failed": {"a barrier's change between two metals on one substrate": "an error of 0.44 eV, against a bar of 0.40 and 0.38 for predicting no change", "work of separation": "an error in a change of 1.04 J/m², against a bar of 0.45 and 0.54 for predicting no change"}}, "known_limit": "Against measurements of liquid metals on crystals with a gap, this method's works of separation did worse than predicting no change. They are those of ideal, clean faces, and can be many times the measured ones, above all on diamond, SiC and nitrides.", "warnings": ["Nothing tests how far the two crystals would react in time, or whether this interface could be grown. Other faces, endings or oxygen contents can give very different values."], "caution": "Some of these results are doubtful; see the notes after them.", "substrate": {"formula": "PtO2", "space_group": "Pnnm", "lattice_lengths_A": [4.501, 4.525, 3.154], "face": "(110)", "cells_in_the_ending": 1, "outer_planes_before_relaxing": "O, O at 0.9 Å, Pt₂ at 1.2 Å, O at 1.5 Å", "on_the_relaxed_bare_face": "each element's outermost atom lies at a depth of 0.0 Å for O and 1.2 Å for Pt", "hse06_gap_eV": 2.11, "r2scan_rvv10_gap_without_spin_orbit_coupling_eV": 0.87, "spin_orbit_coupling_included": true, "bare_ionisation_energy_eV": 8.44, "bare_electron_affinity_eV": 6.33}, "film": {"formula": "Nb4AlC3", "space_group": "P6_3/mmc", "lattice_lengths_A": [3.135, 3.135, 24.262], "face": "(0001)", "cells_in_the_ending": 1, "outer_planes_before_relaxing": "Nb, C at 1.2 Å, Nb at 2.5 Å", "on_the_relaxed_bare_face": "each element's outermost atom lies at a depth of 0.0 Å for Nb, 1.1 Å for C and 9.8 Å for Al", "note": "The lattice lengths are the unstrained crystal's, and the bare levels the strained film's.", "bare_work_function_eV": 4.58}, "fit": "7 cells of Nb₄AlC₃(0001) on 3 of PtO₂(110), with [11-20] along [001], in 60.4 Å² and 182 atoms; the film is strained by +4.9% and −3.4% in the plane and −0.3% along its normal", "values": {"electron_barrier_eV": 1.13, "hole_barrier_eV": 0.99, "work_of_separation_J_per_m2": 5.09, "shortest_distance_across_A": 2.06, "interface_dipole_eV": -2.87}, "standard_errors": {}, "definitions": {"electron_barrier_eV": "The substrate's conduction edge less the Fermi level.", "hole_barrier_eV": "The Fermi level less the substrate's valence edge.", "work_of_separation_J_per_m2": "The energy to part the interface into two relaxed slabs, with the film still strained.", "shortest_distance_across_A": "The shortest distance between an atom of the substrate and one of the film.", "interface_dipole_eV": "How far joining raises the film's levels against the substrate's, from where a common vacuum level puts them."}, "search": ["the learned potential PET-MAD, with D3's dispersion, relaxed 32 placings of 2 pairs of endings, and has a work of separation of 5.40 J/m² for this one", "PtO₂ ends, before relaxing and in one cell of its face, in O, O at 0.9 Å, Pt₂ at 1.2 Å, O at 1.5 Å", "Nb₄AlC₃ ends, before relaxing and in one cell of its face, in Nb, C at 1.2 Å, Nb at 2.5 Å"], "other_endings": ["in the same DFT with Nb₄AlC₃ ending in Al, Nb at 2.3 Å, which ranks 0.17 J/m² behind: electron barrier 1.01 eV, hole barrier 1.11 eV, dipole −2.94 eV and work of separation 4.99 J/m², with a bare work function of 4.39 eV for Nb₄AlC₃ and Al–O nearest across (its joined cell's furthest atom, of O, moved 0.75 Å; less sure, for a field in a slab and states deep in a bare slab's gap)"], "bonding": "shortest distance across 2.06 Å (Nb–O, the film's atom first); contacts within 1.17 times their covalent radii and 0.7 Å of both atoms' shortest: Nb–O 24.8 per nm² at 2.06–2.49 Å, Nb–Pt 8.3 per nm² at 2.58–2.89 Å", "structure": {"cell_A": [[3.154, 0.0, 0.0], [0.0, 19.148, 0.0], [0.0, 0.0, 46.08]], "symbols": "O O Pt Pt O O O O Pt Pt O O O O Pt Pt O O O O Pt Pt O O O O Pt Pt O O O O Pt Pt O O O O Pt Pt O O O O Pt Pt O O O O Pt Pt O O O O Pt Pt O O O O Pt Pt O O O O Pt Pt O O O O Pt Pt O O O O Pt Pt O O O O Pt Pt O O O O Pt Pt O O O O Pt Pt O O O O Pt Pt O O O O Pt Pt O O O O Pt Pt O O O O Pt Pt O O Al Nb C Nb C Nb C Nb Al Nb C Nb C Nb C Nb Al Nb C Nb C Nb C Nb Al Nb C Nb C Nb C Nb Al Nb C Nb C Nb C Nb Al Nb C Nb C Nb C Nb Al Nb C Nb C Nb C Nb", "substrate_atoms": 126, "positions_from_the_learned_potential_A": [[3.15, 3.17, 6.54], [1.58, 5.24, 7.46], [3.15, 6.45, 7.73], [1.57, 3.27, 7.74], [1.57, 1.29, 7.74], [3.15, 3.43, 8.99], [0.0, 6.04, 9.73], [1.58, 1.91, 10.63], [3.15, 3.13, 10.95], [1.58, 6.32, 10.95], [1.58, 4.34, 11.25], [0.0, 0.24, 12.16], [0.0, 2.8, 12.93], [1.58, 5.1, 13.82], [0.0, 6.32, 14.14], [1.58, 3.12, 14.14], [1.58, 1.15, 14.46], [0.0, 3.45, 15.35], [0.0, 6.01, 16.12], [1.58, 1.93, 17.01], [0.0, 3.14, 17.33], [1.58, 6.33, 17.33], [1.58, 4.35, 17.65], [0.0, 0.28, 18.54], [0.0, 2.83, 19.31], [1.58, 5.14, 20.2], [0.0, 6.35, 20.52], [1.58, 3.16, 20.52], [1.58, 1.18, 20.84], [0.0, 3.48, 21.73], [0.0, 6.04, 22.5], [1.59, 1.89, 23.41], [0.01, 3.11, 23.71], [1.59, 6.3, 23.75], [1.59, 4.32, 24.08], [3.15, 0.09, 24.95], [0.02, 2.69, 25.66], [2.1, 5.4, 27.72], [0.05, 18.68, 27.27], [1.6, 3.04, 26.82], [1.67, 0.55, 28.33], [0.06, 3.26, 28.29], [3.15, 9.55, 6.54], [1.58, 11.62, 7.46], [3.15, 12.83, 7.73], [1.57, 9.65, 7.74], [1.57, 7.67, 7.74], [3.15, 9.81, 8.99], [0.0, 12.42, 9.73], [1.58, 8.29, 10.63], [3.15, 9.51, 10.95], [1.58, 12.7, 10.95], [1.58, 10.72, 11.25], [0.0, 6.62, 12.16], [0.0, 9.18, 12.93], [1.58, 11.49, 13.82], [0.0, 12.7, 14.14], [1.58, 9.51, 14.14], [1.58, 7.53, 14.46], [0.0, 9.83, 15.35], [0.0, 12.39, 16.12], [1.58, 8.31, 17.01], [0.0, 9.52, 17.33], [1.58, 12.72, 17.33], [1.58, 10.74, 17.65], [0.0, 6.66, 18.54], [0.0, 9.22, 19.31], [1.58, 11.52, 20.2], [0.0, 12.73, 20.52], [1.58, 9.54, 20.52], [1.58, 7.56, 20.84], [0.0, 9.87, 21.73], [0.0, 12.42, 22.5], [1.59, 8.27, 23.44], [0.01, 9.5, 23.7], [1.57, 12.72, 23.7], [1.58, 10.73, 23.97], [0.03, 6.38, 25.01], [0.08, 9.14, 25.6], [1.65, 11.52, 26.49], [0.52, 6.6, 27.48], [1.9, 9.66, 26.92], [2.1, 7.83, 27.66], [1.01, 9.82, 28.74], [3.15, 15.93, 6.54], [1.58, 18.0, 7.46], [3.15, 0.07, 7.73], [1.57, 16.03, 7.74], [1.57, 14.05, 7.74], [3.15, 16.19, 8.99], [0.0, 18.8, 9.73], [1.58, 14.67, 10.63], [3.15, 15.89, 10.95], [1.58, 19.09, 10.95], [1.58, 17.11, 11.25], [0.0, 13.01, 12.16], [0.0, 15.56, 12.93], [1.58, 17.87, 13.82], [0.0, 19.08, 14.14], [1.58, 15.89, 14.14], [1.58, 13.91, 14.46], [0.0, 16.22, 15.35], [0.0, 18.77, 16.12], [1.58, 14.69, 17.01], [0.0, 15.91, 17.33], [1.58, 19.1, 17.33], [1.58, 17.12, 17.65], [0.0, 13.04, 18.54], [0.0, 15.6, 19.31], [1.58, 17.9, 20.2], [0.0, 19.11, 20.52], [1.58, 15.92, 20.52], [1.58, 13.94, 20.84], [0.0, 16.25, 21.73], [0.0, 18.81, 22.5], [1.53, 14.68, 23.4], [3.08, 15.89, 23.72], [1.57, 19.08, 23.73], [1.52, 17.1, 24.01], [0.01, 12.97, 24.9], [3.05, 15.49, 25.66], [1.62, 17.66, 26.61], [0.05, 12.57, 27.09], [1.63, 15.72, 26.99], [1.66, 13.75, 27.58], [0.55, 15.47, 28.75], [2.94, 8.91, 39.54], [1.39, 7.99, 37.34], [1.22, 9.82, 36.17], [2.86, 8.9, 34.87], [1.32, 7.97, 33.52], [1.16, 9.83, 32.2], [2.8, 8.89, 30.9], [1.3, 7.96, 29.77], [1.13, 11.65, 39.54], [2.74, 10.73, 37.34], [2.57, 12.55, 36.17], [1.06, 11.64, 34.87], [2.69, 10.73, 33.54], [2.51, 12.55, 32.2], [0.98, 11.68, 30.94], [2.61, 10.83, 29.68], [2.48, 14.38, 39.54], [0.94, 13.47, 37.34], [0.77, 15.29, 36.17], [2.41, 14.37, 34.87], [0.88, 13.46, 33.55], [0.7, 15.29, 32.23], [2.37, 14.39, 30.88], [0.89, 13.48, 29.66], [0.68, 17.12, 39.54], [2.29, 16.2, 37.34], [2.12, 18.02, 36.17], [0.61, 17.11, 34.87], [2.23, 16.18, 33.56], [2.03, 18.02, 32.3], [0.49, 17.16, 31.05], [2.14, 16.28, 29.8], [2.03, 0.7, 39.54], [0.49, 18.94, 37.34], [0.32, 1.61, 36.17], [1.96, 0.7, 34.87], [0.42, 18.94, 33.6], [0.25, 1.62, 32.3], [1.85, 0.71, 31.01], [0.31, 18.93, 29.83], [0.23, 3.44, 39.54], [1.84, 2.52, 37.34], [1.67, 4.35, 36.17], [0.16, 3.43, 34.87], [1.77, 2.52, 33.57], [1.59, 4.33, 32.21], [0.05, 3.31, 30.91], [1.68, 2.41, 29.63], [1.58, 6.18, 39.54], [0.04, 5.26, 37.34], [3.02, 7.08, 36.17], [1.51, 6.17, 34.87], [3.12, 5.23, 33.54], [2.95, 7.01, 32.19], [1.4, 6.06, 30.82], [2.99, 5.07, 29.64]], "relaxed_positions_A": [[3.15, 3.17, 6.54], [1.58, 5.24, 7.46], [3.15, 6.45, 7.73], [1.57, 3.27, 7.74], [1.57, 1.29, 7.74], [3.15, 3.43, 8.99], [0.0, 6.04, 9.73], [1.58, 1.91, 10.63], [3.15, 3.13, 10.95], [1.58, 6.32, 10.95], [1.58, 4.34, 11.25], [0.0, 0.24, 12.16], [0.0, 2.8, 12.93], [1.58, 5.1, 13.82], [0.0, 6.32, 14.14], [1.58, 3.12, 14.14], [1.58, 1.15, 14.46], [0.0, 3.45, 15.35], [0.0, 6.01, 16.12], [1.58, 1.93, 17.01], [0.0, 3.14, 17.33], [1.58, 6.33, 17.33], [1.58, 4.35, 17.65], [0.0, 0.28, 18.54], [0.0, 2.83, 19.31], [1.58, 5.14, 20.2], [0.0, 6.35, 20.52], [1.58, 3.16, 20.52], [1.58, 1.18, 20.84], [0.0, 3.48, 21.73], [0.0, 6.04, 22.5], [1.59, 1.9, 23.39], [0.01, 3.11, 23.71], [1.59, 6.3, 23.75], [1.59, 4.31, 24.1], [3.15, 0.09, 24.95], [0.02, 2.68, 25.66], [2.04, 5.4, 27.72], [0.05, 18.73, 27.25], [1.6, 3.1, 26.8], [1.64, 0.61, 28.3], [0.09, 3.32, 28.31], [3.15, 9.55, 6.54], [1.58, 11.62, 7.46], [3.15, 12.83, 7.73], [1.57, 9.65, 7.74], [1.57, 7.67, 7.74], [3.15, 9.81, 8.99], [0.0, 12.42, 9.73], [1.58, 8.29, 10.63], [3.15, 9.51, 10.95], [1.58, 12.7, 10.95], [1.58, 10.72, 11.25], [0.0, 6.62, 12.16], [0.0, 9.18, 12.93], [1.58, 11.49, 13.82], [0.0, 12.7, 14.14], [1.58, 9.51, 14.14], [1.58, 7.53, 14.46], [0.0, 9.83, 15.35], [0.0, 12.39, 16.12], [1.58, 8.31, 17.01], [0.0, 9.52, 17.33], [1.58, 12.72, 17.33], [1.58, 10.74, 17.65], [0.0, 6.66, 18.54], [0.0, 9.22, 19.31], [1.58, 11.52, 20.2], [0.0, 12.73, 20.52], [1.58, 9.54, 20.52], [1.58, 7.56, 20.84], [0.0, 9.87, 21.73], [0.0, 12.42, 22.5], [1.57, 8.27, 23.4], [-0.01, 9.5, 23.69], [1.58, 12.72, 23.7], [1.57, 10.72, 23.97], [0.03, 6.39, 25.01], [0.0, 9.1, 25.57], [1.71, 11.56, 26.46], [0.46, 6.62, 27.45], [1.91, 9.69, 26.9], [2.03, 7.85, 27.64], [1.02, 9.88, 28.72], [3.15, 15.93, 6.54], [1.58, 18.0, 7.46], [3.15, 0.07, 7.73], [1.57, 16.03, 7.74], [1.57, 14.05, 7.74], [3.15, 16.19, 8.99], [0.0, 18.8, 9.73], [1.58, 14.67, 10.63], [3.15, 15.89, 10.95], [1.58, 19.09, 10.95], [1.58, 17.11, 11.25], [0.0, 13.01, 12.16], [0.0, 15.56, 12.93], [1.58, 17.87, 13.82], [0.0, 19.08, 14.14], [1.58, 15.89, 14.14], [1.58, 13.91, 14.46], [0.0, 16.22, 15.35], [0.0, 18.77, 16.12], [1.58, 14.69, 17.01], [0.0, 15.91, 17.33], [1.58, 19.1, 17.33], [1.58, 17.12, 17.65], [0.0, 13.04, 18.54], [0.0, 15.6, 19.31], [1.58, 17.9, 20.2], [0.0, 19.11, 20.52], [1.58, 15.92, 20.52], [1.58, 13.94, 20.84], [0.0, 16.25, 21.73], [0.0, 18.81, 22.5], [1.52, 14.69, 23.4], [3.08, 15.9, 23.72], [1.57, 19.08, 23.72], [1.51, 17.1, 24.01], [0.02, 12.97, 24.9], [3.02, 15.5, 25.65], [1.61, 17.7, 26.57], [0.12, 12.59, 27.09], [1.64, 15.76, 27.0], [1.72, 13.76, 27.63], [0.56, 15.44, 28.74], [2.91, 8.97, 39.51], [1.37, 8.05, 37.31], [1.2, 9.87, 36.14], [2.84, 8.96, 34.84], [1.32, 8.04, 33.5], [1.13, 9.89, 32.15], [2.8, 8.96, 30.85], [1.32, 8.0, 29.72], [1.11, 11.7, 39.51], [2.72, 10.79, 37.31], [2.55, 12.61, 36.14], [1.04, 11.69, 34.84], [2.67, 10.78, 33.51], [2.49, 12.6, 32.18], [0.98, 11.73, 30.91], [2.63, 10.9, 29.64], [2.46, 14.44, 39.51], [0.92, 13.52, 37.31], [0.75, 15.34, 36.14], [2.39, 14.43, 34.84], [0.87, 13.52, 33.52], [0.68, 15.38, 32.18], [2.36, 14.45, 30.86], [0.88, 13.52, 29.64], [0.66, 17.17, 39.51], [2.27, 16.26, 37.31], [2.1, 18.08, 36.14], [0.58, 17.16, 34.84], [2.21, 16.25, 33.54], [2.02, 18.07, 32.25], [0.49, 17.22, 30.97], [2.13, 16.33, 29.73], [2.01, 0.76, 39.51], [0.47, 18.99, 37.31], [0.3, 1.67, 36.14], [1.94, 0.75, 34.84], [0.4, 19.0, 33.56], [0.24, 1.69, 32.23], [1.85, 0.76, 30.99], [0.31, 18.99, 29.81], [0.21, 3.5, 39.51], [1.82, 2.58, 37.31], [1.65, 4.4, 36.14], [0.13, 3.49, 34.84], [1.75, 2.58, 33.53], [1.59, 4.43, 32.17], [0.05, 3.42, 30.91], [1.66, 2.48, 29.62], [1.56, 6.23, 39.51], [0.02, 5.32, 37.31], [3.0, 7.14, 36.14], [1.49, 6.22, 34.84], [3.11, 5.3, 33.51], [2.96, 7.08, 32.14], [1.41, 6.12, 30.79], [2.98, 5.13, 29.62]], "largest_force_eV_per_A": 0.028}, "notes_on_the_results": {"warnings": ["The slab of PtO₂ carries a field, by which its levels are put 0.24 eV higher at the interface than in its middle. The values are less sure for that.", "Alone, the slab of PtO₂ has states deep in its gap, as a face that isn't fully reconstructed does. Its bare levels, the dipole and the work may therefore be far from a real surface's, and so may the line-up where the crystals hardly bond.", "The joined cell has rearranged, moving an atom of O in PtO₂ by 1.2 Å, and another search could end elsewhere.", "The crystals have begun to react or mix, and the values include that. These atoms have lost at least half of their shortest bonds to their own crystal, and are bonded to the other: 2 O of PtO₂ (from Pt to Nb)."]}, "run_times": ["structure search with the learned potential PET-MAD and D3 (182 atoms): 587 s on 16 vCPUs (AMD EPYC).", "r²SCAN+rVV10 potentials and edges of a bulk crystal in our DFT code (6 atoms): 5 s on 16 vCPUs (AMD EPYC).", "HSE06 band edges of a bulk crystal in our DFT code (6 atoms): 6 s on 16 vCPUs (AMD EPYC).", "r²SCAN+rVV10 relaxation of a slab in our DFT code, 5 runs (56 to 182 atoms): 82 to 3,671 s each on 16 vCPUs (Intel Xeon).", "r²SCAN+rVV10 single point of a slab in our DFT code, 5 runs (56 to 182 atoms): 36 to 485 s each on 16 vCPUs (AMD EPYC, Intel Xeon)."]}